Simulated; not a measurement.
{"material": "P6₃/mmc Ti₂AlN(0001) on Fm-3m Ba₂MgWO₆(111)", "family": "metals on semiconductors and insulators", "design": {"substrate": "Ba2MgWO6", "film": "Ti2AlN", "fit": 1}, "method": "One abrupt interface between two stoichiometric slabs in vacuum, at 0 K, with the film strained to the substrate. Indices are on the axes of each space group's standard setting. Each crystal was relaxed beforehand in r²SCAN+rVV10 in VASP. The learned potential PET-MAD ranked its faces and endings, and with D3 chose the arrangement, and but for magnetic metals and some other magnets set the film's thinning and inner displacements and each slab's far face, which DFT holds as they are. r²SCAN+rVV10 in our DFT code (PAW, 480 eV, dipole correction) relaxed up to 6 Å on each side of the interface, and the same atoms of each slab alone, for up to three pairs of endings. The values are those of the pair with the highest work of separation less the cost of its two cuts, which is the potential's less what the bare slabs gain in DFT. Band edges are those of the unstrained bulk crystals in HSE06, plus any spin–orbit shift from r²SCAN in VASP, lined up by the atoms' potentials in each slab's middle, and followed to the interface along any field there.", "check_against_measurements": {"summary": "The barriers were compared with published measurements on 249 pairs, whatever face was measured and with a pair's two barriers related by its measured gap, and were 0.45 eV off for electrons and 0.53 for holes (root mean square), with the largest misses on wide gaps. Their differences between two substrates under one metal beat predicting none, though for electrons only narrowly without the gaps of over 5 eV, but those between two metals on one substrate didn't: they were 0.44 eV off against 0.38, though 70% of those measured at 0.2 eV or more had the right sign. The works were compared with those of 62 pairs, mostly from liquid drops on ceramics or glass and then raised by 28% (the median by which the solid metals' calculated surface energies exceed their liquids' measured surface tensions), and were 0.76 J/m² too high on average, most of all on nitrides, SiC and diamond, and their differences were worse than predicting none (1.04 against 0.54 J/m²). The dipole is unchecked. Where two metals' barriers were calculated to differ by 0.65 eV or more, the measured difference was typically a third of that, so a ranking of metals is the calculation's, and may not hold in real contacts. The 25 electron barriers that were calculated at 0.6 eV or less, with 1.5 eV or more for holes, were 0.5 eV too low on average. About a fifth of the library was added after this comparison: most of its magnets, ordered alloys and semimetals, every crystal of over 24 atoms, and those with Pr, Nd or a noble gas. Eleven electron barriers with those metals, seven of them Cr's, were then 0.77 eV off, or 0.43 without Cr on BN, which was 2.2 eV too low. Three more were stopped unfinished.", "properties": {"electron barrier": {"bar": "missed, with an error in a change of substrate of 0.63 eV, against a bar of 0.40 and 1.31 for predicting no change", "least_change_taken_as_resolved": "0.65 eV"}, "hole barrier": {"bar": "missed, with an error in a change of substrate of 0.80 eV, against a bar of 0.40 and 1.71 for predicting no change", "least_change_taken_as_resolved": "0.8 eV"}}, "failed": {"a barrier's change between two metals on one substrate": "an error of 0.44 eV, against a bar of 0.40 and 0.38 for predicting no change", "work of separation": "an error in a change of 1.04 J/m², against a bar of 0.45 and 0.54 for predicting no change"}}, "known_limit": "Against measurements of liquid metals on crystals with a gap, this method's works of separation did worse than predicting no change. They are those of ideal, clean faces, and can be many times the measured ones, above all on diamond, SiC and nitrides. Our DFT code often warns that a k-mesh, which is shifted off Γ, lacks the crystal's symmetry. For 107 bulk crystals with that warning, the HSE06 gaps were within 0.1 eV of VASP's. Its effect on the slabs is untested.", "warnings": ["Nothing tests how far the two crystals would react in time, or whether this interface could be grown. Other faces, endings or oxygen contents can give very different values."], "caution": "Some of these results are doubtful; see the notes after them.", "substrate": {"formula": "Ba2MgWO6", "space_group": "Fm-3m", "lattice_lengths_A": [8.076, 8.076, 8.076], "face": "(111)", "cells_in_the_ending": 2, "outer_planes_before_relaxing": "Mg, Ba₂O₆ at 1.2 Å, W₂ at 2.3 Å", "on_the_relaxed_bare_face": "each element's outermost atom lies at a depth of 0.0 Å for Mg, 0.6 Å for O, 0.7 Å for Ba and 1.8 Å for W", "hse06_gap_eV": 4.29, "r2scan_rvv10_gap_without_spin_orbit_coupling_eV": 3.31, "spin_orbit_coupling_included": true, "bare_ionisation_energy_eV": 5.01, "bare_electron_affinity_eV": 0.72}, "film": {"formula": "Ti2AlN", "space_group": "P6_3/mmc", "lattice_lengths_A": [2.975, 2.975, 13.605], "face": "(0001)", "cells_in_the_ending": 1, "outer_planes_before_relaxing": "Ti, N at 1.2 Å, Ti at 2.3 Å", "on_the_relaxed_bare_face": "each element's outermost atom lies at a depth of 0.0 Å for Ti, 1.2 Å for N and 4.7 Å for Al", "note": "The lattice lengths are the unstrained crystal's, and the bare levels the strained film's.", "bare_work_function_eV": 4.97}, "fit": "8 cells of Ti₂AlN(0001) on 2 of Ba₂MgWO₆(111), with [11-20] along [1-10], in 56.5 Å² and 144 atoms; the film is strained by −4.0% and −4.0% in the plane and +2.4% along its normal", "values": {"electron_barrier_eV": 0.26, "hole_barrier_eV": 4.03, "work_of_separation_J_per_m2": 1.54, "shortest_distance_across_A": 2.02, "interface_dipole_eV": 3.98}, "standard_errors": {"electron_barrier_eV": 0.2, "hole_barrier_eV": 0.2, "interface_dipole_eV": 0.2}, "definitions": {"electron_barrier_eV": "The substrate's conduction edge less the Fermi level.", "hole_barrier_eV": "The Fermi level less the substrate's valence edge.", "work_of_separation_J_per_m2": "The energy to part the interface into two relaxed slabs, with the film still strained.", "shortest_distance_across_A": "The shortest distance between an atom of the substrate and one of the film.", "interface_dipole_eV": "How far joining raises the film's levels against the substrate's, from where a common vacuum level puts them.", "standard_errors": "Rough allowances for tied endings, a field in a slab, charge in r²SCAN's bands or a semimetal's gap on the k-mesh. They aren't statistical, and leave out the method's own error."}, "search": ["the learned potential PET-MAD, with D3's dispersion, relaxed 32 placings of 2 pairs of endings, and has a work of separation of 2.14 J/m² for this one", "Ba₂MgWO₆(111) is made neutral by a partly filled outer plane, and ends, before relaxing and in 2 cells of its face, in Mg, Ba₂O₆ at 1.2 Å, W₂ at 2.3 Å", "Ti₂AlN ends, before relaxing and in one cell of its face, in Ti, N at 1.2 Å, Ti at 2.3 Å"], "other_endings": [], "bonding": "shortest distance across 2.02 Å (Ti–O, the film's atom first); contacts within 1.17 times their covalent radii and 0.7 Å of both atoms' shortest: Ti–O 10.6 per nm² at 2.02–2.31 Å, Ti–Mg 5.3 per nm² at 2.59 Å, Ti–Ba 3.5 per nm² at 2.67–2.69 Å", "structure": {"cell_A": [[-2.855, 4.945, 0.0], [-8.566, -4.945, 0.0], [0.0, 0.0, 44.8]], "symbols": "Mg Ba Ba O O O O O O W W O O O O O O Ba Ba Mg Mg Ba Ba O O O O O O W W O O O O O O Ba Ba Mg Mg Ba Ba O O O O O O W W O O O O O O Ba Ba Mg Mg Ba Ba O O O O O O W W O O O O O O Ba Ba Mg Al Ti N Ti Al Ti N Ti Al Ti N Ti Al Ti N Ti Al Ti N Ti Al Ti N Ti Al Ti N Ti Al Ti N Ti Al Ti N Ti Al Ti N Ti Al Ti N Ti Al Ti N Ti Al Ti N Ti Al Ti N Ti Al Ti N Ti Al Ti N Ti", "substrate_atoms": 80, "positions_from_the_learned_potential_A": [[-2.86, -1.65, 6.98], [-11.29, 0.07, 7.63], [-5.85, -0.08, 7.75], [-7.06, -2.51, 7.76], [-8.56, 0.09, 7.76], [-7.22, 2.43, 7.6], [-4.2, 2.42, 7.55], [-2.86, 0.1, 7.54], [-1.51, 2.43, 7.7], [-8.6, 1.63, 8.76], [-2.82, 1.67, 8.71], [-7.16, 0.88, 9.91], [-5.67, -1.7, 9.91], [-9.94, 0.85, 9.92], [-1.5, 0.82, 9.84], [-2.89, 3.23, 9.85], [-4.24, 0.85, 9.83], [-5.73, 3.28, 10.06], [-8.56, -1.64, 9.91], [-11.42, 0.0, 11.11], [-5.71, -0.0, 11.1], [-8.57, 1.65, 12.29], [-2.86, 1.65, 12.29], [-4.22, -0.86, 12.34], [-5.71, 1.72, 12.34], [-1.49, -0.86, 12.34], [-9.93, -0.86, 12.34], [-8.57, -3.22, 12.34], [-7.2, -0.86, 12.34], [-2.86, -1.65, 13.45], [-8.57, -1.65, 13.45], [-4.35, 2.51, 14.57], [-2.86, -0.07, 14.57], [-4.22, -2.44, 14.57], [-7.2, -2.44, 14.57], [-8.57, -0.07, 14.57], [-9.93, -2.44, 14.57], [-11.42, -0.0, 14.62], [-5.71, -0.0, 14.62], [-5.71, -3.3, 15.78], [-2.86, 1.65, 15.78], [-2.86, -1.65, 16.95], [-8.57, -1.65, 16.95], [-1.36, 0.79, 17.0], [-2.86, 3.37, 17.0], [-7.2, -4.16, 17.0], [-7.08, 0.79, 17.0], [-5.71, -1.58, 17.0], [-4.35, 0.79, 17.0], [-11.42, -0.0, 18.12], [-5.71, -0.0, 18.12], [-10.06, -0.79, 19.23], [-8.57, -3.37, 19.23], [-1.36, -0.79, 19.23], [-4.35, -0.79, 19.23], [-5.71, 1.58, 19.23], [-7.08, -0.79, 19.23], [-5.71, -3.3, 19.28], [-2.86, 1.65, 19.28], [-2.84, -1.64, 20.43], [-8.59, -1.66, 20.41], [-0.01, -0.0, 21.63], [-5.7, 0.01, 21.36], [-7.09, -2.5, 21.7], [-8.57, 0.05, 21.7], [-7.2, 2.43, 21.71], [-4.22, 2.44, 21.72], [-2.86, 0.07, 21.72], [-1.47, 2.45, 21.71], [-8.61, 1.62, 22.82], [-2.82, 1.67, 22.86], [-7.31, 0.91, 24.09], [-5.73, -1.82, 24.08], [-7.03, -4.05, 24.1], [-1.55, 0.9, 24.12], [-2.86, 3.16, 24.12], [-4.15, 0.91, 24.09], [-2.81, -1.62, 23.76], [-8.61, -1.67, 23.79], [-5.73, -0.0, 24.27], [-0.0, 0.0, 37.82], [-1.44, 0.82, 35.56], [-1.44, -0.83, 34.36], [-0.01, -0.0, 33.16], [-1.44, 0.82, 30.91], [-0.01, -0.0, 28.63], [-1.43, -0.82, 27.48], [-1.41, 0.82, 26.1], [-8.57, 0.0, 37.82], [-7.15, -4.12, 35.56], [-10.0, -0.83, 34.36], [-8.58, -0.0, 33.16], [-7.15, -4.12, 30.91], [-8.59, 0.01, 28.68], [-10.01, -0.82, 27.49], [-7.17, -4.14, 26.08], [-1.43, 2.47, 37.82], [-2.86, 3.3, 35.56], [-2.86, 1.65, 34.36], [-1.44, 2.47, 33.16], [-2.87, 3.3, 30.91], [-1.46, 2.46, 28.65], [-2.85, 1.66, 27.41], [-2.86, 3.32, 26.1], [-7.14, -2.47, 37.82], [-8.57, -1.65, 35.56], [-8.57, -3.3, 34.36], [-7.15, -2.47, 33.16], [-8.58, -1.65, 30.91], [-7.14, -2.49, 28.67], [-8.58, -3.31, 27.49], [-8.57, -1.65, 26.44], [-4.29, -2.47, 37.82], [-5.72, -1.65, 35.56], [-5.72, -3.3, 34.36], [-4.29, -2.47, 33.16], [-5.72, -1.65, 30.91], [-4.3, -2.48, 28.69], [-5.73, -3.31, 27.47], [-5.73, -1.68, 26.25], [-4.29, 2.47, 37.82], [-2.86, -1.65, 35.56], [-5.72, 1.65, 34.36], [-4.29, 2.47, 33.16], [-2.87, -1.65, 30.91], [-4.27, 2.47, 28.67], [-5.72, 1.64, 27.52], [-2.87, -1.65, 26.44], [-5.71, 0.0, 37.82], [-7.15, 0.82, 35.56], [-7.15, -0.83, 34.36], [-5.72, -0.0, 33.16], [-7.15, 0.82, 30.91], [-5.72, -0.0, 28.68], [-7.14, -0.82, 27.53], [-7.18, 0.83, 26.25], [-2.86, 0.0, 37.82], [-4.29, 0.82, 35.56], [-4.29, -0.83, 34.36], [-2.86, -0.0, 33.16], [-4.29, 0.82, 30.91], [-2.85, 0.02, 28.67], [-4.3, -0.82, 27.52], [-4.27, 0.84, 26.24]], "relaxed_positions_A": [[-2.86, -1.65, 6.98], [-11.29, 0.07, 7.63], [-5.85, -0.08, 7.75], [-7.06, -2.51, 7.76], [-8.56, 0.09, 7.76], [-7.22, 2.43, 7.6], [-4.2, 2.42, 7.55], [-2.86, 0.1, 7.54], [-1.51, 2.43, 7.7], [-8.6, 1.63, 8.76], [-2.82, 1.67, 8.71], [-7.16, 0.88, 9.91], [-5.67, -1.7, 9.91], [-9.94, 0.85, 9.92], [-1.5, 0.82, 9.84], [-2.89, 3.23, 9.85], [-4.24, 0.85, 9.83], [-5.73, 3.28, 10.06], [-8.56, -1.64, 9.91], [-11.42, 0.0, 11.11], [-5.71, -0.0, 11.1], [-8.57, 1.65, 12.29], [-2.86, 1.65, 12.29], [-4.22, -0.86, 12.34], [-5.71, 1.72, 12.34], [-1.49, -0.86, 12.34], [-9.93, -0.86, 12.34], [-8.57, -3.22, 12.34], [-7.2, -0.86, 12.34], [-2.86, -1.65, 13.45], [-8.57, -1.65, 13.45], [-4.35, 2.51, 14.57], [-2.86, -0.07, 14.57], [-4.22, -2.44, 14.57], [-7.2, -2.44, 14.57], [-8.57, -0.07, 14.57], [-9.93, -2.44, 14.57], [-11.42, 0.0, 14.62], [-5.71, 0.0, 14.62], [-5.71, -3.3, 15.78], [-2.86, 1.65, 15.78], [-2.86, -1.65, 16.95], [-8.57, -1.65, 16.95], [-1.36, 0.79, 17.0], [-2.86, 3.37, 17.0], [-7.2, -4.16, 17.0], [-7.08, 0.79, 17.0], [-5.71, -1.58, 17.0], [-4.35, 0.79, 17.0], [-11.42, 0.0, 18.12], [-5.71, 0.0, 18.12], [-10.06, -0.79, 19.23], [-8.57, -3.37, 19.23], [-1.36, -0.79, 19.23], [-4.35, -0.79, 19.23], [-5.71, 1.58, 19.23], [-7.08, -0.79, 19.23], [-5.71, -3.3, 19.28], [-2.86, 1.65, 19.28], [-2.83, -1.64, 20.46], [-8.59, -1.66, 20.43], [-0.02, -0.01, 21.69], [-5.69, 0.01, 21.42], [-7.1, -2.51, 21.66], [-8.58, 0.06, 21.66], [-7.22, 2.43, 21.67], [-4.21, 2.44, 21.7], [-2.85, 0.08, 21.7], [-1.48, 2.44, 21.68], [-8.61, 1.62, 22.8], [-2.81, 1.67, 22.87], [-7.29, 0.9, 24.01], [-5.72, -1.81, 24.01], [-7.03, -4.06, 24.09], [-1.54, 0.89, 24.11], [-2.85, 3.17, 24.11], [-4.15, 0.9, 24.04], [-2.81, -1.62, 23.77], [-8.61, -1.67, 23.78], [-5.72, -0.01, 24.33], [0.0, 0.0, 37.89], [-1.43, 0.82, 35.63], [-1.43, -0.82, 34.42], [-0.0, -0.0, 33.22], [-1.43, 0.82, 30.98], [-0.01, -0.0, 28.65], [-1.42, -0.82, 27.49], [-1.41, 0.82, 26.13], [-8.56, 0.0, 37.89], [-7.14, -4.12, 35.63], [-10.0, -0.82, 34.42], [-8.57, -0.0, 33.22], [-7.14, -4.12, 30.98], [-8.59, 0.01, 28.7], [-10.02, -0.82, 27.49], [-7.17, -4.14, 26.1], [-1.43, 2.47, 37.89], [-2.86, 3.3, 35.63], [-2.86, 1.65, 34.42], [-1.43, 2.47, 33.22], [-2.86, 3.3, 30.98], [-1.46, 2.46, 28.66], [-2.84, 1.66, 27.43], [-2.85, 3.32, 26.13], [-7.14, -2.47, 37.89], [-8.57, -1.65, 35.63], [-8.57, -3.3, 34.42], [-7.14, -2.47, 33.22], [-8.57, -1.65, 30.98], [-7.14, -2.5, 28.7], [-8.58, -3.32, 27.49], [-8.56, -1.64, 26.45], [-4.28, -2.47, 37.89], [-5.71, -1.65, 35.63], [-5.71, -3.3, 34.42], [-4.29, -2.47, 33.22], [-5.72, -1.65, 30.98], [-4.3, -2.48, 28.73], [-5.74, -3.31, 27.48], [-5.73, -1.66, 26.32], [-4.28, 2.47, 37.89], [-2.86, -1.65, 35.63], [-5.71, 1.65, 34.42], [-4.29, 2.47, 33.22], [-2.86, -1.65, 30.98], [-4.26, 2.47, 28.7], [-5.72, 1.63, 27.56], [-2.88, -1.66, 26.46], [-5.71, 0.0, 37.89], [-7.14, 0.82, 35.63], [-7.14, -0.82, 34.42], [-5.71, -0.0, 33.22], [-7.14, 0.82, 30.98], [-5.72, -0.0, 28.73], [-7.14, -0.82, 27.57], [-7.16, 0.82, 26.32], [-2.85, 0.0, 37.89], [-4.28, 0.82, 35.63], [-4.29, -0.82, 34.42], [-2.86, -0.0, 33.22], [-4.29, 0.82, 30.98], [-2.85, 0.02, 28.7], [-4.3, -0.82, 27.56], [-4.28, 0.83, 26.31]], "largest_force_eV_per_A": 0.063}, "notes_on_the_results": {"warnings": ["Ba₂MgWO₆'s bare levels, and so the dipole, are those of its partly filled plane, and may be far from a real surface's. So may the line-up, where the crystals hardly bond.", "The Fermi level has reached r²SCAN's own conduction band, whose carriers hold it back, so the barriers are less sure. The edges are read just behind the relaxed atoms."]}, "run_times": ["structure search with the learned potential PET-MAD and D3 (144 atoms): 421 s on 16 vCPUs (AMD EPYC).", "r²SCAN+rVV10 potentials and edges of a bulk crystal in our DFT code (10 atoms): 14 s on 16 vCPUs (AMD EPYC).", "HSE06 band edges of a bulk crystal in our DFT code (10 atoms): 14 s on 16 vCPUs (AMD EPYC).", "r²SCAN+rVV10 relaxation of a slab in our DFT code, 3 runs (64 to 144 atoms): 69 to 580 s each on 16 vCPUs (Intel Xeon).", "r²SCAN+rVV10 single point of a slab in our DFT code, 3 runs (64 to 144 atoms): 74 to 656 s each on 16 vCPUs (Intel Xeon)."]}